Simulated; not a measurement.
{"formula": "La3NpO8", "space_group": "Cmcm", "property": "effective masses", "method": {"name": "r²SCAN without spin–orbit coupling or phonons, as the bare bands' conductivity masses, averaged over each edge's carriers at 300 K", "program": "The DFT code and BoltzTraP2 26.3.1"}, "notes": ["A carrier's mass is the harmonic mean over directions.", "The distance to the next band is the least at one k-point, among the states within 0.1 eV of the edge.", "Values are capped at 50 mₑ. A heavier mass is only rough, and the interpolation's noise can make it far too light.", "In reality an actinide's 5f bands are much changed by spin–orbit coupling and by correlation, which are left out, so the figures for any edge that is made of them are only a rough guide.", "Coordinates of k are in the reciprocal axes of the conventional cell.", "The remaining notes are on the crystal's structure and ground state.", "Where empty 5f levels set the gap, that in r²SCAN can be far narrower than a hybrid functional's, and we haven't tested it against measurement.", "With spin–orbit coupling a gap in r²SCAN is usually too narrow, so it needn't be nearer the real one than the gap without."], "caution": "Some of these results are doubtful; see the notes after them.", "structure": {"cell": {"a": 8.875, "b": 12.499, "c": 6.471}, "sites": [["La", "4c", 0, 0.1024, 0.25], ["La", "8g", 0.2182, 0.3922, 0.25], ["Np", "4c", 0, 0.6842, 0.25], ["O", "4c", 0, 0.5245, 0.25], ["O", "4c", 0, 0.8428, 0.25], ["O", "8e", 0.1622, 0, 0], ["O", "8f", 0, 0.3076, 0.0564], ["O", "8g", 0.2295, 0.6947, 0.25]], "relaxed_in": "r²SCAN", "starting_structure": "a guess, made by putting other elements into another crystal's structure, and relaxing or resizing it with learned potentials"}, "values": {"electron_mass_mₑ": "over 50", "electron_masses_by_direction_mₑ": {"along c": "over 50", "along a": "over 50", "along b": "over 50"}, "electron_density_of_states_mass_mₑ": "over 50", "conduction_bottom_at": "zone-boundary point k = (0.5, 0.5, 0)", "distance_to_the_next_conduction_band_eV": 0.0, "hole_mass_mₑ": 3.1, "hole_masses_by_direction_mₑ": {"along c": 1.7, "along b": 4.4, "along a": 5.6}, "hole_density_of_states_mass_mₑ": 4.5, "effective_density_of_valence_states_at_300_K_per_cm3": 2.4e+20, "valence_top_at": "near k = (0, 0.5, 0)", "distance_to_the_next_valence_band_eV": 0.0}, "ground_state": {"method": "r²SCAN", "program": "dft", "energy_above_hull_meV_per_atom": 29, "magnetic_order": "none"}, "notes_on_the_results": {"notes": ["The conduction band comes within 0.02 eV of its bottom at a point near k = (0, 0.5, 0) too.", "Electrons, whose edge lies at the zone-boundary point k = (0.5, 0.5, 0): 960 mₑ along c, 1100 along a and 1200 along b, with a harmonic mean of 1100. Their band comes within 0.02 eV of that edge at a point near k = (0, 0.5, 0), where the gap counts as direct. Their density-of-states mass, with all bands and valleys, is 51 mₑ. At the edge's own wavevector, the next band lies 0.01 eV higher. Among the states within 0.1 eV of the edge, that vertical distance falls to zero.", "The gap of these bands, 1.13 eV, is well under HSE06's with spin–orbit coupling, 2.60, so their edges may be other states than the real ones, or have other shapes."], "on_the_method": {"known_error": "We have no test on bands as narrow as its electrons' and holes', whose masses depend strongly on the functional, and whose real carriers often hop as small polarons."}}, "run_times": {"this_property": ["r²SCAN single point with band energies, 5 runs (24 atoms, 36 k-points): from 12 s (bands at 36 k-points) to 76 s (bands at 251 k-points) on 16 vCPUs, summing to 3.0 min.", "r²SCAN single point with band energies (24 atoms, 36 k-points, bands at 2 k-points): 40 s on 4 vCPUs (Intel Xeon).", "BoltzTraP2, band interpolation and Boltzmann transport (24 atoms, 8 bands, 468 irreducible k-points): 5 s on 4 vCPUs (AMD EPYC).", "Together these used 51 vCPU-minutes."]}}